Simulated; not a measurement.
{"series": "Adsorption of CoCp(CO)2 on β-Ga₂O₃(010)", "what_changes": "how the surface is ended", "about": "These values are gathered from the members' own records, and the series may have further members that aren't given here. A pair of members is compared in the methods that have both. The methods disagree on it if two put it in opposite orders, each by more than any stated margin, and it's otherwise too close to tell if one is within that margin. Signs are counted likewise. A percentage is null where the mean size is within the margin. Agreement between methods doesn't show that they're right.", "quantities": [{"quantity": "adsorption energy, in eV", "methods_and_checks": ["Plane-wave PAW DFT, with one adsorbate in a periodic slab's cell. A learned potential proposed the poses, r²SCAN+rVV10 relaxed the best, and the other functionals took its lowest structure, which they relaxed again on metals and left as it was elsewhere, so another form may be lower in them. Each value is for the lowest structure found in which the adsorbate stays whole, counted from the clean slab and the free adsorbate, and is negative for binding. A member that reacted in every start, or in effect in its lowest structure, is missing. Reactions weren't searched for and no barrier was calculated, so a member with no remark on a lower product may be only metastable too. Members can also differ in their cell, as each one's coverage shows, and unlike surfaces in their slab's thickness and in how fully they're ended."], "members": [{"member": "bare β-Ga₂O₃(010)", "note": "0.7 per nm²; C bonded to the surface's O at 1.29 Å, with 2 Ga–O bonds of the slab opened; counted from a metastable form of the clean slab; its class is unchecked against measurements", "r²SCAN+rVV10": -2.69, "rev-vdW-DF2": -2.34, "RPBE-D3": -2.05, "HSE06-D3": -2.69, "ωB97M-V": -2.6}, {"member": "fluorinated β-Ga₂O₃(010), with 2.9 terminal F and 8.7 bridging F per nm²", "note": "0.7 per nm²; Co bonded to the surface's Ga at 2.46 Å, with 1 Ga–F bond of the slab opened; counted from a metastable form of the clean slab; its class is unchecked against measurements", "r²SCAN+rVV10": -1.87, "rev-vdW-DF2": -1.59, "RPBE-D3": -1.42, "HSE06-D3": -1.67, "ωB97M-V": -1.85}, {"member": "hydroxylated β-Ga₂O₃(010), with 5.8 terminal OH and 5.8 bridging OH per nm²", "note": "0.7 per nm²; hydrogen-bonded; counted from a metastable form of the clean slab; its class is unchecked against measurements", "r²SCAN+rVV10": -0.86, "rev-vdW-DF2": -0.64, "RPBE-D3": -0.68, "HSE06-D3": -0.78, "ωB97M-V": -0.81}], "agreement": {"margin": 0.05, "all methods": {"on_each_member's_sign": {"agree": 3, "disagree": 0}, "on_each_pair's_order": {"agree": 3, "disagree": 0}}, "rev-vdW-DF2 against r²SCAN+rVV10": {"on_each_member's_sign": {"agree": 3, "disagree": 0}, "on_each_pair's_order": {"agree": 3, "disagree": 0}, "mean_difference": 0.283, "mean_absolute_difference_as_percent_of_the_mean_size": 15.7, "mean_absolute_difference_in_changes_between_members_as_percent_of_their_mean_size": 7.1}, "RPBE-D3 against r²SCAN+rVV10": {"on_each_member's_sign": {"agree": 3, "disagree": 0}, "on_each_pair's_order": {"agree": 3, "disagree": 0}, "mean_difference": 0.423, "mean_absolute_difference_as_percent_of_the_mean_size": 23.4, "mean_absolute_difference_in_changes_between_members_as_percent_of_their_mean_size": 25.1}, "HSE06-D3 against r²SCAN+rVV10": {"on_each_member's_sign": {"agree": 3, "disagree": 0}, "on_each_pair's_order": {"agree": 3, "disagree": 0}, "mean_difference": 0.0933, "mean_absolute_difference_as_percent_of_the_mean_size": 5.2, "mean_absolute_difference_in_changes_between_members_as_percent_of_their_mean_size": 10.9}, "ωB97M-V against r²SCAN+rVV10": {"on_each_member's_sign": {"agree": 3, "disagree": 0}, "on_each_pair's_order": {"agree": 3, "disagree": 0}, "mean_difference": 0.0533, "mean_absolute_difference_as_percent_of_the_mean_size": 3.0, "mean_absolute_difference_in_changes_between_members_as_percent_of_their_mean_size": 3.8}}}]}